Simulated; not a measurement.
{"formula": "Y6RuS4", "space_group": "Cmcm", "property": "plasma frequency and Fermi velocity", "method": {"name": "r²SCAN", "program": "The DFT code and BoltzTraP2 26.3.1", "known_error": "In our tests on 28 metals, its plasma frequencies missed the measured ones by 13% in the median and were mostly too high, most of all in the magnets Fe and FeSn, at 1.7 and 2.6 times the measured."}, "notes": ["BoltzTraP2 interpolated the bands from 603 irreducible k-points. The sums over the Fermi surface are at 300 K, without spin–orbit coupling. The plasma frequency is Drude's, unscreened. All electrons are taken to have one mean free path λ, which isn't calculated. Correlations that make electrons heavier are left out."], "structure": {"cell": {"a": 3.846, "b": 12.871, "c": 20.173}, "sites": [["Y", "4a", 0, 0, 0], ["Y", "4c", 0, 0.1754, 0.25], ["Y", "8f", 0, 0.2714, 0.591], ["Y", "8f", 0, 0.439, 0.1672], ["Ru", "4c", 0, 0.8278, 0.25], ["S", "8f", 0, 0.0853, 0.1232], ["S", "8f", 0, 0.3593, 0.0376]], "relaxed_in": "r²SCAN", "starting_structure": "a guess, made by putting other elements into another crystal's structure, and relaxing or resizing it with learned potentials"}, "values": {"plasma_frequency_eV": 2.17, "rms_fermi_velocity_1e5_m_per_s": 3.11, "resistivity_times_mean_free_path_1e-16_ohm_m2": 35.8, "lowest_plasma_frequency_eV": 1.64, "highest_plasma_frequency_eV": 2.62, "resistivity_times_mean_free_path_along_best_axis_1e-16_ohm_m2": 26.0, "resistivity_times_mean_free_path_along_worst_axis_1e-16_ohm_m2": 51.2}, "ground_state": {"method": "r²SCAN", "program": "dft", "energy_above_hull_meV_per_atom": 0, "magnetic_order": "none"}, "notes_on_the_results": {"notes": ["The plasma frequency is 2.62 eV along a, 2.13 along b and 1.64 along c, with a root mean square of 2.17. On their own k-mesh, these sums have 0.42 states per eV and atom at the Fermi level.", "The resistivity times λ is 26.0 × 10⁻¹⁶ Ω m² along a, 39.0 along b and 51.2 along c, with a harmonic mean of 35.8."]}, "run_times": {"this_property": ["r²SCAN single point with band energies, 7 runs (22 atoms, 90 k-points): from 23 s (bands at 44 k-points) to 72 s (bands at 603 k-points) on 16 vCPUs (AMD EPYC), summing to 6.0 min.", "BoltzTraP2, band interpolation and Boltzmann transport, 4 runs (22 atoms): from 3 s (9 bands, 44 irreducible k-points) to 5 s (10 bands, 603 irreducible k-points) on 4 vCPUs (AMD EPYC), summing to 15 s.", "Together these used 97 vCPU-minutes."]}}